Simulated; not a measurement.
{"property": "wetting of a surface by a metal: the energies of its first pseudomorphic layers", "metal": "Mo", "substrate": "Al(111)", "series": ["Whole layers on Al(111), by the metal", "Whole layers of Mo, by the substrate"], "slab": "The slab was cut from the bulk crystal, and its lowest 2 atoms are held. Its cell has 8 atoms.", "method": "Plane-wave PAW DFT, with a dipole correction, a 17×17 k-mesh and 0.15 eV of Gaussian smearing, from which the energies are extrapolated to none. r²SCAN+rVV10 (cutoff 450 eV) chose the structures. PBEsol (420 eV), rev-vdW-DF2 (420 eV) and RPBE (420 eV) relaxed those again wherever they give a value, with no wider search. Each of these has its own lattice constant. In the DFT code each final energy had a search for lower electronic states with collinear spins, which doesn't try every magnetic order. There is no spin–orbit, zero-point or thermal term, and no vibrations were calculated. The free atom is in each method's lowest state, which needn't be the real atom's.", "search": "Each layer has one atom in the face's smallest cell. It was relaxed from each deep hollow of the best stack so far. Each method then relaxed the best again from a shifted start with no symmetry, while the other places may be saddles. The buried layer began as the first, with its atom and the substrate's top one swapped. The face's smallest cell allows nothing with a longer period, such as a slightly denser or looser layer, a dislocation, a ripple, or an alloy or antiferromagnetic order within a layer, any of which could lie lower. The clean face is unreconstructed too, which favours wetting where the real one reconstructs.", "definitions": "A layer's energy is the best stack's with it less the best without it, for each atom, over the unstrained bulk metal. If the first is negative, a whole layer is lower than large islands on this bare surface, so the metal wets it in equilibrium. If it's positive, this pseudomorphic layer alone doesn't wet.", "known_errors": "This method missed our own mark against measurements. In r²SCAN+rVV10 the first layer's sign gave the observed growth in 29 of 35 pairs, and wrongly said 'wets' in 1 and 'does not wet' in 5, while guessing that metals alone are wetted gets 29. Most of the latter misses are cobalt's. Real growth needn't be in equilibrium, and no nitride or carbide was among those pairs. On twelve of their own faces, metals' layers, which should be zero, were within 0.04 eV of it (about 1% of their cohesive energies). The smallest cell can hold a layer that isn't stable. Growing a stack layer by layer can miss a lower one. ", "layers'_energies_over_the_bulk_metal_eV": {"layer 1": {"r²SCAN+rVV10": 1.04, "PBEsol": 1.03, "rev-vdW-DF2": 1.03, "RPBE": 0.91}, "layer 2": {"r²SCAN+rVV10": 0.14, "PBEsol": 0.09, "rev-vdW-DF2": 0.08, "RPBE": 0.06}, "layer 3": {"r²SCAN+rVV10": 0.38, "PBEsol": 0.35, "rev-vdW-DF2": 0.34, "RPBE": 0.33}}, "agreement_on_the_sign": {"layer 1": "all 4 methods agree", "layer 2": "all 4 methods agree", "layer 3": "all 4 methods agree"}, "first_layer's_change_of_the_surface_energy_J_per_m2": {"r²SCAN+rVV10": 2.43, "PBEsol": 2.35, "rev-vdW-DF2": 2.34, "RPBE": 2.05}, "first_layer's_binding_against_free_atoms_eV": {"r²SCAN+rVV10": 4.94, "PBEsol": 6.09, "rev-vdW-DF2": 5.73, "RPBE": 4.74}, "first_layer_buried_under_the_substrate's_top_layer_over_lying_on_it_eV": {"r²SCAN+rVV10": -1.11, "PBEsol": -1.09, "rev-vdW-DF2": -1.07, "RPBE": -0.99}, "free_atom's_unpaired_electrons": {"r²SCAN+rVV10": 6.0, "PBEsol": 6.0, "rev-vdW-DF2": 6.0, "RPBE": 6.0}, "bulk_metal_cohesive_energy_eV": {"r²SCAN+rVV10": 5.99, "PBEsol": 7.12, "rev-vdW-DF2": 6.76, "RPBE": 5.65}, "in_r²SCAN+rVV10": {"surface_cell_ang": [[2.821, 0.0], [1.41, 2.443]], "bulk_metal": "bcc, with a = 3.143 Å", "principal_strains_of_the_layers_percent": {"against its own bcc (110)": [9.9, -10.3], "against fcc (111) at the same volume per atom": [0.7, 0.7]}, "clean_slab": {"work_function_eV": 4.18}, "with 1 layer": {"neighbours_beneath_from_the_first_layer_up": ["3 Al at 2.70 Å, and straight above Al at a depth of 6.77 Å"], "top_layer's_other_places_over_this_one_eV": {"3 Al at 2.70 Å, and straight above Al at a depth of 4.48 Å": 0.08}, "Hirshfeld_moments_from_the_first_layer_up_muB": [0.0], "top_layer's_d_band_centre_within_-10_to_8_eV_of_the_Fermi_level_eV": -0.01, "work_function_eV": 5.5, "atoms_ang": ["Al 1.410 0.814 2.000", "Al 2.821 1.629 4.303", "Al 0.000 0.000 6.607", "Al 1.410 0.814 8.919", "Al 2.821 1.628 11.226", "Al 0.000 -0.001 13.543", "Al 1.410 0.813 15.843", "Al 2.821 1.627 18.158", "Mo 4.232 2.441 20.317"]}, "with 2 layers": {"neighbours_beneath_from_the_first_layer_up": ["1 Al at 2.75 Å, 1 Al at 2.76 Å and 1 Al at 2.77 Å, and straight above Al at a depth of 6.83 Å", "1 Mo at 2.46 Å and 1 Mo at 2.75 Å"], "top_layer's_other_places_over_this_one_eV": {"1 Mo at 2.45 Å": 0.06}, "Hirshfeld_moments_from_the_first_layer_up_muB": [0.0, 0.0], "top_layer's_d_band_centre_within_-10_to_8_eV_of_the_Fermi_level_eV": -0.03, "work_function_eV": 4.73, "atoms_ang": ["Al 1.410 0.814 2.000", "Al 2.821 1.629 4.303", "Al 0.000 -0.002 6.602", "Al 1.412 0.815 8.911", "Al 2.824 1.634 11.213", "Al 0.008 0.013 13.524", "Al 1.413 0.831 15.813", "Al 2.831 1.651 18.127", "Mo 4.246 2.481 20.357", "Mo 5.929 2.457 22.537"]}, "with 3 layers": {"neighbours_beneath_from_the_first_layer_up": ["2 Al at 2.73 Å and 1 Al at 2.77 Å, and straight above Al at a depth of 6.82 Å", "2 Mo at 2.66 Å", "2 Mo at 2.57 Å, and straight above Mo at a depth of 4.40 Å"], "Hirshfeld_moments_from_the_first_layer_up_muB": [0.0, 0.0, 0.0], "top_layer's_d_band_centre_within_-10_to_8_eV_of_the_Fermi_level_eV": -0.13, "work_function_eV": 4.62, "atoms_ang": ["Al 1.410 0.814 2.000", "Al 2.821 1.629 4.303", "Al 0.000 -0.013 6.601", "Al 1.410 0.797 8.913", "Al 2.821 1.606 11.212", "Al 0.000 -0.018 13.526", "Al 1.410 0.802 15.812", "Al 2.821 1.624 18.132", "Mo 4.232 2.392 20.345", "Mo 5.642 2.369 22.596", "Mo 7.052 2.358 24.744"]}, "with the buried layer": {"top_atoms_ang": ["Al 0.000 0.001 13.456", "Al 1.410 0.815 15.758", "Mo 2.821 1.630 17.945", "Al 4.232 2.444 20.187"]}}, "run_times": ["r²SCAN+rVV10 relaxation of a bulk metal in the DFT code, 2 runs (1 atoms): 7 to 9 s each on 8 vCPUs (AMD EPYC).", "r²SCAN+rVV10 relaxation of a clean slab (8 atoms): 24 s on 16 vCPUs (AMD EPYC).", "r²SCAN+rVV10 relaxation of whole layers, with the search for lower states, in the DFT code, 10 runs (9 to 11 atoms): 67 to 190 s each on 8 vCPUs (AMD EPYC, Intel Xeon).", "r²SCAN+rVV10 relaxation of whole layers from a shifted start, with no symmetry, in the DFT code, 4 runs (9 to 11 atoms): 22 to 74 s each on 8 vCPUs (AMD EPYC).", "PBEsol relaxation of a bulk metal in the DFT code, 2 runs (1 atoms): 5 to 7 s each on 8 vCPUs (AMD EPYC).", "PBEsol relaxation of a clean slab (8 atoms): 3 s on 16 vCPUs (AMD EPYC).", "PBEsol relaxation of whole layers, with the search for lower states, in the DFT code, 4 runs (9 to 11 atoms): 40 to 67 s each on 8 vCPUs (AMD EPYC).", "PBEsol relaxation of whole layers from a shifted start, with no symmetry, in the DFT code, 4 runs (9 to 11 atoms): 19 to 34 s each on 8 vCPUs (AMD EPYC).", "rev-vdW-DF2 relaxation of a bulk metal in the DFT code, 2 runs (1 atoms): 6 to 7 s each on 8 vCPUs (AMD EPYC).", "rev-vdW-DF2 relaxation of a clean slab (8 atoms): 5 s on 16 vCPUs (AMD EPYC).", "rev-vdW-DF2 relaxation of whole layers, with the search for lower states, in the DFT code, 4 runs (9 to 11 atoms): 36 to 62 s each on 8 vCPUs (AMD EPYC).", "rev-vdW-DF2 relaxation of whole layers from a shifted start, with no symmetry, in the DFT code, 4 runs (9 to 11 atoms): 23 to 51 s each on 8 vCPUs (AMD EPYC).", "RPBE relaxation of a bulk metal in the DFT code, 2 runs (1 atoms): 6 to 7 s each on 8 vCPUs (AMD EPYC).", "RPBE relaxation of a clean slab (8 atoms): 4 s on 16 vCPUs (AMD EPYC).", "RPBE relaxation of whole layers, with the search for lower states, in the DFT code, 4 runs (9 to 11 atoms): 32 to 115 s each on 8 vCPUs (AMD EPYC).", "RPBE relaxation of whole layers from a shifted start, with no symmetry, in the DFT code, 4 runs (9 to 11 atoms): 20 to 39 s each on 8 vCPUs (AMD EPYC).", "r²SCAN+rVV10 single point of a clean slab, with the search for lower states, in the DFT code (8 atoms): 26 s on 16 vCPUs (AMD EPYC).", "r²SCAN+rVV10 states of a free atom in the DFT code (1 atoms): 25 s on 8 vCPUs (AMD EPYC).", "PBEsol single point of a clean slab, with the search for lower states, in the DFT code (8 atoms): 18 s on 16 vCPUs (AMD EPYC).", "PBEsol states of a free atom in the DFT code (1 atoms): 10 s on 8 vCPUs (AMD EPYC).", "rev-vdW-DF2 single point of a clean slab, with the search for lower states, in the DFT code (8 atoms): 20 s on 16 vCPUs (AMD EPYC).", "rev-vdW-DF2 states of a free atom in the DFT code (1 atoms): 18 s on 8 vCPUs (AMD EPYC).", "RPBE single point of a clean slab, with the search for lower states, in the DFT code (8 atoms): 19 s on 16 vCPUs (AMD EPYC).", "RPBE states of a free atom in the DFT code (1 atoms): 9 s on 8 vCPUs (AMD EPYC)."]}